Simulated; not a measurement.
{"formula": "Fr2NaLaAt6", "space_group": "Fm-3m", "property": "orbital make-up of the electronic states", "method": {"name": "r²SCAN+rVV10, with Löwdin's projections of the states", "program": "our DFT code", "known_error": "In our tests on 61 crystals, our DFT code and VASP agreed within 0.05 eV on a centre and 1 point on a share nine times in ten, but another choice of orbitals often changes a share by 10 to 60% of itself, and typically moves a centre by 0.1 eV, or by 0.3 for an early metal's d and 0.7 for a metal's p."}, "notes": ["Our DFT code projects the states on free atoms' orbitals, made orthogonal by Löwdin's method, and our own script averages over energy, so counts and shares are approximate.", "A shell's centre is the mean energy of the middle 80% of its filled states, over all its element's atoms, and its marks are the means around their 10% and 90% points. Its count includes its share of the bonds, so a formally empty shell has one too.", "Energies are from the valence-band top, and states are counted down to −12 eV, or −17 for La 5d and At 6p. A shell may have gaps between its marks, so its centre is a mean and needn't be a level. Weight in a distant band can pull a mark far out, and the centre too.", "The shares of the highest filled and the lowest empty state are means over any states that are degenerate with them. Those within 0.3 eV can differ, since a flatter band nearby can outweigh that state.", "The rest of the states lies in shells that aren't named, such as most elements' outer s, or in no orbital, as between the atoms. At the lowest empty state it is so large that the named shells are a poor description. Most metals' empty p shells aren't projected on, so their neighbours' counts and shares take in part of that weight.", "The d shell of La is wide enough to take in part of the neighbours' states, so its weight in the filled states can be too high.", "The f shell of La is empty in the free atom, so its count is mixed in from other states, and its weight in the filled states depends much on the projection.", "r²SCAN puts the empty f levels of La too low, so their share of the lowest empty states can be too high.", "These states are calculated without spin–orbit coupling, which would split At 6p.", "The remaining notes are on the crystal's structure and ground state.", "Nearly all the compounds of At and Fr from which the hull is built are copies of like elements' compounds, so a missing competing phase is likelier than usual.", "Spin–orbit coupling, left out unless a result names it, is strong in At. In our r²SCAN tests it raised four astatides' formation energies by 0.2 eV per At atom, lowered KAtF₄'s by as much, and narrowed the astatides' gaps by up to 0.9 eV.", "The gap in r²SCAN+rVV10 is typically 20 to 30% too narrow, by our tests.", "With spin–orbit coupling a gap in r²SCAN+rVV10 is usually too narrow, so it needn't be nearer the real one than the gap without."], "values": {"filled_shells": {"La 5d": {"electrons_per_atom": 1.8, "centre_eV": -2.02, "lower_mark_eV": -9.5, "upper_mark_eV": -1.0}, "La 4f": {"electrons_per_atom": 0.2, "centre_eV": -0.67, "lower_mark_eV": -1.4, "upper_mark_eV": -0.4}, "At 6p": {"electrons_per_atom": 5.5, "centre_eV": -1.15, "lower_mark_eV": -2.1, "upper_mark_eV": -0.3}}, "shares_within_0.3_eV_of_the_valence_band_top_percent": {"At 6p": 99, "the rest": 1}, "shares_within_0.3_eV_of_the_conduction_band_bottom_percent": {"La 4f": 86, "La 5d": 9, "At 6p": 2, "the rest": 3}, "shares_of_the_highest_filled_state_percent": {"At 6p": 100}, "shares_of_the_lowest_empty_state_percent": {"the rest": 100}}, "structure": {"cell": {"a": 12.687}, "sites": [["Fr", "8c", 0.25, 0.25, 0.25], ["Na", "4a", 0, 0, 0], ["La", "4b", 0.5, 0.5, 0.5], ["At", "24e", 0.2472, 0, 0]], "relaxed_in": "r²SCAN+rVV10", "starting_structure": "a guess, made by putting other elements into another crystal's structure, with its cell estimated from like compounds, by learned potentials and a fit to DFT's volumes"}, "ground_state": {"method": "r²SCAN+rVV10", "program": "our DFT code", "energy_above_hull_meV_per_atom": 26, "magnetic_order": "none"}, "run_times": {"this_property": ["Our DFT code, r²SCAN+rVV10 single point with density of states (10 atoms, 4×4×4 k-mesh, 8×8×8 k-mesh for the density of states): 13 s on 16 vCPUs (AMD EPYC)."]}}